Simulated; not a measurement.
{"formula": "Mg2Ta2O7", "space_group": "P-1", "property": "effective masses", "method": {"name": "r²SCAN without spin–orbit coupling or phonons, as the bare bands' conductivity masses, averaged over each edge's carriers at 300 K", "program": "The DFT code and BoltzTraP2 26.3.1", "known_error": "We have no test on bands as narrow as its holes', whose masses depend strongly on the functional, and whose real carriers often hop as small polarons, while in our tests the electrons' masses of 12 semiconductors were 8% off HSE06's."}, "notes": ["A carrier's mass is the harmonic mean over directions.", "The distance to the next band is the least at one k-point, among the states within 0.1 eV of the edge.", "Coordinates of k are in the reciprocal axes of the conventional cell.", "The remaining notes are on the crystal's structure and ground state.", "In a wide-gap oxide of Ti, V, Nb, Ta, Mo or W, the gap in r²SCAN is typically 0 to 15% below the measured edge of absorption, by our tests."], "values": {"electron_mass_mₑ": 1.8, "electron_masses_by_direction_mₑ": {"at 11° from c": 0.95, "at 17° from [1−10]": 2.1, "at 23° from [110]": 5.6}, "electron_density_of_states_mass_mₑ": 2.0, "effective_density_of_conduction_states_at_300_K_per_cm3": 7.3e+19, "conduction_bottom_at": "zone-boundary point k = (0, 0.5, −0.5)", "distance_to_the_next_conduction_band_eV": 0.72, "hole_mass_mₑ": 3.2, "hole_masses_by_direction_mₑ": {"at 14° from [1−11]": 2.0, "at 10° from [10−1]": 3.1, "at 20° from [111]": 7.9}, "hole_density_of_states_mass_mₑ": 5.4, "effective_density_of_valence_states_at_300_K_per_cm3": 3.1e+20, "valence_top_at": "near k = (0.03, 0.29, 0.17)", "distance_to_the_next_valence_band_eV": 0.07}, "structure": {"cell": {"a": 5.26, "b": 5.095, "c": 5.429, "alpha": 102.3, "beta": 101.92, "gamma": 92.88}, "sites": [["Mg", "2i", 0.034, 0.3414, 0.252], ["Ta", "2i", 0.4194, 0.2073, 0.8087], ["O", "1f", 0.5, 0, 0.5], ["O", "2i", 0.1254, 0.3201, 0.6163], ["O", "2i", 0.2594, 0.9268, 0.9398], ["O", "2i", 0.3279, 0.4743, 0.1276]], "relaxed_in": "r²SCAN", "starting_structure": "a guess, made by putting other elements into another crystal's structure, and relaxing or resizing it with learned potentials"}, "ground_state": {"method": "r²SCAN", "program": "dft", "energy_above_hull_meV_per_atom": 41, "magnetic_order": "none"}, "notes_on_the_results": {"notes": ["The remaining notes are on the crystal's structure and ground state.", "The crystal's relaxation began in space group P-1 with 22 atoms in the primitive cell, and ended within 0.03 Å of a smaller cell in that group."]}, "run_times": {"this_property": ["r²SCAN single point with band energies, 5 runs (11 atoms, 75 k-points): from 6 s (bands at 271 k-points) to 11 s (bands at 320 k-points) on 16 vCPUs (AMD EPYC), summing to 47 s.", "r²SCAN single point with band energies (11 atoms, 75 k-points, bands at 1 k-point): 8 s on 4 vCPUs (AMD EPYC).", "BoltzTraP2, band interpolation and Boltzmann transport (11 atoms, 6 bands, 734 irreducible k-points): 23 s on 4 vCPUs (AMD EPYC).", "Together these used 15 vCPU-minutes."]}}